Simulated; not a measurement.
{"formula": "HgAtF", "space_group": "P-1", "property": "band gap", "method": {"name": "HSE06, without phonons or spin–orbit coupling, but for the values that name the coupling", "program": "dft", "known_error": "We have no test against measurement on compounds of Po or At, and in our tests on 56 of Tl, Pb or Bi, HSE06 without spin–orbit coupling missed the measured gap by 0.5 eV on average, and was usually too wide."}, "notes": ["HSE06's band edges were sought on its k-mesh, at points where the ground state's bands lie at or near their edges, and where its own levels pointed to a narrower gap. So a place that symmetry doesn't fix is usually taken from those bands, and is only rough.", "The change that spin–orbit coupling makes to the gap is from HSE06 made self-consistent with it.", "The gap with the coupling is the one to compare with measurement.", "In our tests on 16 gaps under 4 eV, HSE06 with the coupling was 0.2 eV narrower than measured on average, and it can be 1 eV narrower in an ionic crystal.", "Coordinates of k are in the reciprocal axes of the conventional cell.", "The remaining notes are on the crystal's structure and ground state.", "Nearly all the compounds of At from which the hull is built are copies of like elements' compounds, so a missing competing phase is likelier than usual.", "Spin–orbit coupling, left out unless a result names it, is strong in At. In our r²SCAN tests it raised four astatides' formation energies by 0.2 eV per At atom, lowered KAtF₄'s by as much, and narrowed the astatides' gaps by up to 0.9 eV.", "The ground state's two gaps alone don't show whether spin–orbit coupling has inverted the bands."], "caution": "Some of these results are doubtful; see the notes after them.", "structure": {"cell": {"a": 4.374, "b": 4.321, "c": 9.349, "alpha": 89.63, "beta": 81.46, "gamma": 89.75}, "sites": [["Hg", "2i", 0.2168, 0.2513, 0.357], ["At", "2i", 0.2652, 0.7525, 0.8477], ["F", "2i", 0.2033, 0.749, 0.4742]], "relaxed_in": "r²SCAN+rVV10", "starting_structure": "a guess, made by putting other elements into another crystal's structure, with its cell estimated from like compounds, by learned potentials and a fit to DFT's volumes"}, "values": {"band_gap_eV": 1.29, "gap_type": "indirect", "valence_top_at": "near k = (0.23, 0, −0.32)", "conduction_bottom_at": "Γ", "least_direct_gap_eV": 1.37, "least_direct_gap_at": "Γ", "band_gap_with_spin_orbit_eV": 0.63, "least_direct_gap_with_spin_orbit_eV": 0.74}, "ground_state": {"method": "r²SCAN+rVV10", "program": "dft", "energy_above_hull_meV_per_atom": 21, "band_gap_eV": 0.73, "band_gap_with_spin_orbit_eV": 0.22, "magnetic_order": "none"}, "notes_on_the_results": {"notes": ["In so narrow a gap the coupling may have inverted the bands, which this calculation doesn't check.", "The remaining notes are on the crystal's structure and ground state.", "The crystal's structure is within 0.1 Å of space group P2_1/m."]}, "run_times": {"this_property": ["HSE06 single point with band energies, 3 runs (6 atoms): from 29 s (36 k-points, bands at 5 k-points) to 36 s (96 k-points, bands at 3 k-points) on 16 vCPUs (Intel Xeon), summing to 94 s.", "HSE06+SOC single point with band energies, 2 runs (6 atoms, 60 k-points): 19 min (bands at 1 k-point) and 45 min (bands at 7 k-points) on 16 vCPUs (Intel Xeon).", "Together these used 17 vCPU-hours."]}}